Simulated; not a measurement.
{"material": "F-43m BN(110) on P6₃mc CdSe(11-20)", "family": "junctions of semiconductors and insulators", "design": {"substrate": "CdSe", "film": "BN F-43m", "fit": 1}, "method": "One abrupt interface between two stoichiometric slabs in vacuum, at 0 K, with the film strained to the substrate. Indices are on the axes of each space group's standard setting. Each crystal was relaxed beforehand in r²SCAN+rVV10 in VASP. The learned potential PET-MAD ranked its faces and endings, and with D3 chose the arrangement, and but for magnetic metals and some other magnets set the film's thinning and inner displacements and each slab's far face, which DFT holds as they are. r²SCAN+rVV10 in our DFT code (PAW, 480 eV, dipole correction) relaxed up to 6 Å on each side of the interface, and the same atoms of each slab alone, for up to three pairs of endings. The values are those of the pair with the highest work of separation less the cost of its two cuts, which is the potential's less what the bare slabs gain in DFT. Band edges are those of the unstrained bulk crystals in HSE06, plus any spin–orbit shift from r²SCAN in VASP, lined up by the atoms' potentials in each slab's middle, and followed to the interface along any field there.", "check_against_measurements": {"summary": "The valence offsets were compared with published measurements on 103 pairs, whatever face was measured, and the conduction offsets on 40, many of them derived from measured gaps. They were 0.91 and 0.93 eV off (root mean square). Half of the valence offsets were within 0.38 eV, but 19 missed by over 1 eV, and the worst by 3.9 eV. Sorted afterwards, those with a face that is said to be made neutral by a partly filled plane, or with a warning of a field, did no better than predicting no change, and those with a gap of over 6 eV were about 1.2 eV off. The work and the dipole are unchecked. About a fifth of the library was added after this comparison: most of its magnets, ordered alloys and semimetals, every crystal of over 24 atoms, and those with Pr, Nd or a noble gas.", "properties": {"valence offset": {"bar": "missed, with a mean error in a change of 0.92 eV, against a bar of 0.35 and 1.76 for predicting no change", "least_change_taken_as_resolved": "0.95 eV"}, "conduction offset": {"bar": "missed, with a mean error in a change of 0.70 eV, against a bar of 0.35 and 1.42 for predicting no change", "least_change_taken_as_resolved": "0.95 eV"}}}, "known_limit": "Our DFT code often warns that a k-mesh, which is shifted off Γ, lacks the crystal's symmetry. For 107 bulk crystals with that warning, the HSE06 gaps were within 0.1 eV of VASP's. Its effect on the slabs is untested.", "warnings": ["Nothing tests how far the two crystals would react in time, or whether this interface could be grown. Other faces, endings or oxygen contents can give very different values."], "substrate": {"formula": "CdSe", "space_group": "P6_3mc", "lattice_lengths_A": [4.328, 4.328, 7.049], "face": "(11-20)", "cells_in_the_ending": 1, "outer_planes_before_relaxing": "Cd₂Se₂, Cd₂Se₂ at 2.2 Å", "on_the_relaxed_bare_face": "each element's outermost atom lies at a depth of 0.0 Å for Se and 0.7 Å for Cd", "hse06_gap_eV": 1.46, "r2scan_rvv10_gap_without_spin_orbit_coupling_eV": 1.08, "spin_orbit_coupling_included": true, "bare_ionisation_energy_eV": 6.15, "bare_electron_affinity_eV": 4.69}, "film": {"formula": "BN", "space_group": "F-43m", "lattice_lengths_A": [3.611, 3.611, 3.611], "face": "(110)", "cells_in_the_ending": 1, "outer_planes_before_relaxing": "BN, BN at 1.3 Å, BN at 2.6 Å", "on_the_relaxed_bare_face": "each element's outermost atom lies at a depth of 0.0 Å for N and 0.2 Å for B", "note": "The lattice lengths are the unstrained crystal's, and the bare levels the strained film's.", "hse06_gap_eV": 5.79, "r2scan_rvv10_gap_without_spin_orbit_coupling_eV": 4.96, "spin_orbit_coupling_included": false, "bare_ionisation_energy_eV": 7.88, "bare_electron_affinity_eV": 2.09}, "fit": "6 cells of BN(110) on 1 of CdSe(11-20), with [001] along [0001], in 52.8 Å² and 176 atoms; the film is strained by −2.1% and −2.4% in the plane and +0.6% along its normal", "values": {"valence_offset_eV": -1.4, "conduction_offset_eV": 2.94, "work_of_separation_J_per_m2": 0.3, "shortest_distance_across_A": 2.77, "interface_dipole_eV": 0.34, "alignment": "straddling (type I), with the lower conduction edge in CdSe and the higher valence edge in CdSe"}, "standard_errors": {}, "definitions": {"valence_offset_eV": "The film's valence edge less the substrate's.", "conduction_offset_eV": "The film's conduction edge less the substrate's.", "work_of_separation_J_per_m2": "The energy to part the interface into two relaxed slabs, with the film still strained.", "shortest_distance_across_A": "The shortest distance between an atom of the substrate and one of the film.", "interface_dipole_eV": "How far joining raises the film's levels against the substrate's, from where a common vacuum level puts them."}, "search": ["the learned potential PET-MAD, with D3's dispersion, relaxed 32 placings, and has a work of separation of 0.33 J/m² for this one", "CdSe ends, before relaxing and in one cell of its face, in Cd₂Se₂, Cd₂Se₂ at 2.2 Å", "BN ends, before relaxing and in one cell of its face, in BN, BN at 1.3 Å, BN at 2.6 Å"], "other_endings": [], "bonding": "shortest distance across 2.77 Å (B–Se, the film's atom first); contacts within 1.17 times their covalent radii and 0.7 Å of both atoms' shortest: none", "structure": {"cell_A": [[7.049, 0.0, 0.0], [0.0, 7.497, 0.0], [0.0, 0.0, 50.4]], "symbols": "Cd Cd Se Se Cd Cd Se Se Cd Cd Se Se Cd Cd Se Se Cd Cd Se Se Cd Cd Se Se Cd Cd Se Se Cd Cd Se Se Cd Cd Se Se Cd Cd Se Se Cd Cd Se Se B N B N B N B N B N B N B N B N B N B N B N B N B N B N B N B N B N B N B N B N B N B N B N B N B N B N B N B N B N B N B N B N B N B N B N B N B N B N B N B N B N B N B N B N B N B N B N B N B N B N B N B N B N B N B N B N B N B N B N B N B N B N B N B N B N B N", "substrate_atoms": 44, "positions_from_the_learned_potential_A": [[6.67, 4.56, 7.35], [3.14, 2.93, 7.35], [4.26, 5.13, 6.66], [0.74, 2.36, 6.66], [7.03, 1.24, 8.9], [3.5, 6.25, 8.9], [4.35, 1.27, 8.99], [0.82, 6.22, 8.99], [7.02, 4.98, 11.17], [3.49, 2.51, 11.17], [4.36, 5.01, 11.11], [0.84, 2.48, 11.11], [7.05, 1.25, 13.29], [3.52, 6.25, 13.29], [4.39, 1.25, 13.29], [0.87, 6.25, 13.29], [7.05, 5.0, 15.46], [3.52, 2.5, 15.46], [4.39, 5.0, 15.46], [0.87, 2.5, 15.46], [7.05, 1.25, 17.62], [3.52, 6.25, 17.62], [4.39, 1.25, 17.62], [0.87, 6.25, 17.62], [7.05, 5.0, 19.79], [3.52, 2.5, 19.79], [4.39, 5.0, 19.79], [0.87, 2.5, 19.79], [7.05, 1.25, 21.95], [3.52, 6.25, 21.95], [4.39, 1.25, 21.95], [0.87, 6.25, 21.95], [7.04, 4.99, 24.09], [3.51, 2.51, 24.09], [4.38, 5.01, 24.12], [0.85, 2.49, 24.12], [7.04, 1.23, 26.3], [3.51, 6.28, 26.3], [4.38, 1.28, 26.26], [0.85, 6.23, 26.26], [6.75, 4.63, 28.0], [3.23, 2.88, 28.0], [4.31, 5.13, 28.51], [0.79, 2.38, 28.5], [5.25, 7.49, 43.51], [5.91, 1.25, 43.74], [6.82, 1.25, 42.48], [0.64, 7.49, 42.46], [1.54, 7.49, 41.14], [5.95, 1.24, 41.15], [6.82, 1.24, 39.87], [0.66, 7.49, 39.87], [5.06, 7.49, 38.59], [5.94, 1.24, 38.59], [6.82, 1.24, 37.31], [0.66, 7.49, 37.31], [1.53, 7.49, 36.02], [5.94, 1.24, 36.02], [6.82, 1.24, 34.74], [0.66, 7.49, 34.74], [1.54, 7.49, 33.48], [5.94, 1.24, 33.46], [6.82, 1.25, 32.14], [0.64, 7.5, 32.16], [1.72, 7.49, 31.11], [5.89, 1.25, 30.88], [1.72, 7.49, 43.51], [2.38, 1.25, 43.74], [3.3, 1.25, 42.48], [4.17, 7.49, 42.46], [5.06, 7.49, 41.14], [2.42, 1.24, 41.15], [3.3, 1.24, 39.87], [4.18, 7.49, 39.87], [1.53, 7.49, 38.59], [2.42, 1.24, 38.59], [3.3, 1.24, 37.31], [4.18, 7.49, 37.31], [5.06, 7.49, 36.02], [2.42, 1.24, 36.02], [3.3, 1.24, 34.74], [4.18, 7.49, 34.74], [5.06, 7.49, 33.48], [2.42, 1.25, 33.46], [3.3, 1.25, 32.15], [4.17, 7.49, 32.16], [5.25, 7.49, 31.11], [2.4, 1.24, 30.88], [5.25, 2.5, 43.51], [5.91, 3.74, 43.74], [6.82, 3.74, 42.48], [0.64, 2.49, 42.46], [1.54, 2.49, 41.14], [5.95, 3.74, 41.15], [6.82, 3.74, 39.87], [0.66, 2.49, 39.87], [5.06, 2.49, 38.59], [5.94, 3.74, 38.59], [6.82, 3.74, 37.31], [0.66, 2.49, 37.31], [1.53, 2.49, 36.02], [5.94, 3.74, 36.02], [6.82, 3.74, 34.74], [0.66, 2.49, 34.74], [1.54, 2.49, 33.47], [5.94, 3.74, 33.46], [6.82, 3.74, 32.14], [0.64, 2.49, 32.15], [1.68, 2.49, 31.03], [5.9, 3.75, 30.88], [1.72, 2.5, 43.51], [2.38, 3.74, 43.74], [3.3, 3.74, 42.48], [4.17, 2.49, 42.46], [5.06, 2.49, 41.14], [2.42, 3.74, 41.15], [3.3, 3.74, 39.87], [4.18, 2.49, 39.87], [1.53, 2.49, 38.59], [2.42, 3.74, 38.59], [3.3, 3.74, 37.31], [4.18, 2.49, 37.31], [5.06, 2.49, 36.02], [2.42, 3.74, 36.02], [3.3, 3.74, 34.74], [4.18, 2.49, 34.74], [5.06, 2.5, 33.48], [2.42, 3.74, 33.46], [3.29, 3.75, 32.14], [4.16, 2.5, 32.16], [5.24, 2.5, 31.12], [2.38, 3.74, 30.88], [5.25, 4.99, 43.51], [5.91, 6.24, 43.74], [6.82, 6.24, 42.48], [0.64, 4.99, 42.46], [1.54, 4.99, 41.14], [5.95, 6.24, 41.15], [6.82, 6.24, 39.87], [0.66, 4.99, 39.87], [5.06, 4.99, 38.59], [5.94, 6.24, 38.59], [6.82, 6.24, 37.31], [0.66, 4.99, 37.31], [1.53, 4.99, 36.02], [5.94, 6.24, 36.02], [6.82, 6.24, 34.74], [0.66, 4.99, 34.74], [1.54, 4.99, 33.48], [5.94, 6.24, 33.46], [6.82, 6.24, 32.15], [0.64, 4.99, 32.16], [1.72, 4.99, 31.12], [5.93, 6.25, 30.89], [1.72, 4.99, 43.51], [2.38, 6.24, 43.74], [3.3, 6.24, 42.48], [4.17, 4.99, 42.46], [5.06, 4.99, 41.14], [2.42, 6.24, 41.15], [3.3, 6.24, 39.87], [4.18, 4.99, 39.87], [1.53, 4.99, 38.59], [2.42, 6.24, 38.59], [3.3, 6.24, 37.31], [4.18, 4.99, 37.31], [5.06, 4.99, 36.02], [2.42, 6.24, 36.02], [3.3, 6.24, 34.74], [4.18, 4.99, 34.74], [5.06, 4.99, 33.47], [2.42, 6.24, 33.46], [3.3, 6.24, 32.14], [4.17, 5.0, 32.15], [5.21, 5.0, 31.04], [2.37, 6.24, 30.88]], "relaxed_positions_A": [[6.67, 4.56, 7.35], [3.14, 2.93, 7.35], [4.26, 5.13, 6.66], [0.74, 2.36, 6.66], [7.03, 1.24, 8.9], [3.5, 6.25, 8.9], [4.35, 1.27, 8.99], [0.82, 6.22, 8.99], [7.02, 4.98, 11.17], [3.49, 2.51, 11.17], [4.36, 5.01, 11.11], [0.84, 2.48, 11.11], [7.05, 1.25, 13.29], [3.52, 6.25, 13.29], [4.39, 1.25, 13.29], [0.87, 6.25, 13.29], [7.05, 5.0, 15.46], [3.52, 2.5, 15.46], [4.39, 5.0, 15.46], [0.87, 2.5, 15.46], [7.05, 1.25, 17.62], [3.52, 6.25, 17.62], [4.39, 1.25, 17.62], [0.87, 6.25, 17.62], [7.05, 5.0, 19.79], [3.52, 2.5, 19.79], [4.39, 5.0, 19.79], [0.87, 2.5, 19.79], [7.05, 1.25, 21.95], [3.52, 6.25, 21.95], [4.39, 1.25, 21.95], [0.87, 6.25, 21.95], [7.02, 4.99, 24.08], [3.5, 2.51, 24.08], [4.37, 5.0, 24.12], [0.85, 2.49, 24.12], [7.0, 1.21, 26.26], [3.47, 6.29, 26.26], [4.35, 1.27, 26.26], [0.83, 6.22, 26.26], [6.7, 4.62, 27.98], [3.18, 2.87, 27.98], [4.26, 5.13, 28.47], [0.74, 2.36, 28.47], [5.25, 7.49, 43.54], [5.91, 1.25, 43.78], [6.83, 1.25, 42.51], [0.65, 7.49, 42.49], [1.54, 7.49, 41.17], [5.95, 1.25, 41.19], [6.83, 1.25, 39.91], [0.66, 7.49, 39.91], [5.06, 7.49, 38.62], [5.95, 1.25, 38.62], [6.83, 1.25, 37.34], [0.66, 7.49, 37.34], [1.54, 7.49, 36.05], [5.95, 1.25, 36.05], [6.83, 1.25, 34.77], [0.66, 7.49, 34.77], [1.55, 7.49, 33.5], [5.95, 1.25, 33.49], [6.84, 1.25, 32.17], [0.66, 7.5, 32.19], [1.73, 7.5, 31.13], [5.9, 1.25, 30.91], [1.73, 7.49, 43.54], [2.39, 1.25, 43.78], [3.31, 1.25, 42.51], [4.17, 7.49, 42.49], [5.07, 7.49, 41.17], [2.43, 1.25, 41.19], [3.3, 1.25, 39.91], [4.19, 7.49, 39.91], [1.54, 7.49, 38.62], [2.42, 1.25, 38.62], [3.3, 1.25, 37.34], [4.19, 7.49, 37.34], [5.06, 7.49, 36.05], [2.42, 1.25, 36.05], [3.3, 1.25, 34.77], [4.19, 7.49, 34.77], [5.07, 7.49, 33.5], [2.43, 1.24, 33.49], [3.31, 1.25, 32.16], [4.18, 7.49, 32.19], [5.25, 7.49, 31.13], [2.41, 1.24, 30.91], [5.25, 2.5, 43.54], [5.91, 3.75, 43.78], [6.83, 3.75, 42.51], [0.65, 2.5, 42.49], [1.54, 2.5, 41.17], [5.95, 3.75, 41.19], [6.83, 3.74, 39.91], [0.66, 2.49, 39.91], [5.06, 2.49, 38.62], [5.95, 3.74, 38.62], [6.83, 3.74, 37.34], [0.66, 2.49, 37.34], [1.54, 2.49, 36.05], [5.95, 3.74, 36.05], [6.83, 3.74, 34.77], [0.66, 2.49, 34.77], [1.55, 2.49, 33.5], [5.95, 3.74, 33.49], [6.84, 3.75, 32.16], [0.65, 2.49, 32.18], [1.69, 2.49, 31.06], [5.92, 3.75, 30.91], [1.73, 2.5, 43.54], [2.39, 3.75, 43.78], [3.31, 3.75, 42.51], [4.17, 2.5, 42.49], [5.07, 2.5, 41.17], [2.43, 3.75, 41.19], [3.3, 3.74, 39.91], [4.19, 2.49, 39.91], [1.54, 2.49, 38.62], [2.42, 3.74, 38.62], [3.3, 3.74, 37.34], [4.19, 2.49, 37.34], [5.06, 2.49, 36.05], [2.42, 3.74, 36.05], [3.3, 3.74, 34.77], [4.19, 2.49, 34.77], [5.07, 2.5, 33.51], [2.43, 3.74, 33.49], [3.31, 3.75, 32.16], [4.18, 2.5, 32.19], [5.24, 2.5, 31.13], [2.39, 3.74, 30.91], [5.25, 5.0, 43.54], [5.91, 6.25, 43.78], [6.83, 6.24, 42.51], [0.65, 4.99, 42.49], [1.54, 4.99, 41.17], [5.95, 6.24, 41.19], [6.83, 6.24, 39.91], [0.66, 4.99, 39.91], [5.06, 4.99, 38.62], [5.95, 6.24, 38.62], [6.83, 6.24, 37.34], [0.66, 4.99, 37.34], [1.54, 4.99, 36.05], [5.95, 6.24, 36.05], [6.83, 6.24, 34.77], [0.66, 4.99, 34.77], [1.55, 4.99, 33.51], [5.95, 6.24, 33.49], [6.84, 6.25, 32.17], [0.65, 5.0, 32.19], [1.72, 4.99, 31.13], [5.94, 6.25, 30.91], [1.73, 5.0, 43.54], [2.39, 6.25, 43.78], [3.31, 6.24, 42.51], [4.17, 4.99, 42.49], [5.07, 4.99, 41.17], [2.43, 6.24, 41.19], [3.3, 6.24, 39.91], [4.19, 4.99, 39.91], [1.54, 4.99, 38.62], [2.42, 6.24, 38.62], [3.3, 6.24, 37.34], [4.19, 4.99, 37.34], [5.06, 4.99, 36.05], [2.42, 6.24, 36.05], [3.3, 6.24, 34.77], [4.19, 4.99, 34.77], [5.07, 4.99, 33.49], [2.42, 6.24, 33.5], [3.31, 6.25, 32.17], [4.18, 5.0, 32.18], [5.22, 5.0, 31.07], [2.38, 6.25, 30.92]], "largest_force_eV_per_A": 0.179}, "run_times": ["structure search with the learned potential PET-MAD and D3 (176 atoms): 570 s on 16 vCPUs (AMD EPYC).", "r²SCAN+rVV10 potentials and edges of a bulk crystal in our DFT code, 2 runs (2 to 4 atoms): 5 to 6 s each on 16 vCPUs (AMD EPYC).", "HSE06 band edges of a bulk crystal in our DFT code, 2 runs (2 to 4 atoms): 6 to 26 s each on 16 vCPUs (AMD EPYC, Intel Xeon).", "r²SCAN+rVV10 relaxation of a slab in our DFT code, 3 runs (44 to 176 atoms): 48 to 396 s each on 16 vCPUs (AMD EPYC, Intel Xeon).", "r²SCAN+rVV10 single point of a slab in our DFT code, 3 runs (44 to 176 atoms): 41 to 288 s each on 16 vCPUs (AMD EPYC)."]}